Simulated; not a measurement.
{"series": "Adsorption of the compounds SiX4 on β-Si₃N₄(0001) with 6.0 OH and 6.0 NH per nm²", "what_changes": "the ligands", "about": "These values are gathered from the members' own records, and the series may have further members that aren't given here. A pair of members is compared in the methods that have both. The methods disagree on it if two put it in opposite orders, each by more than any stated margin, and it's otherwise too close to tell if one is within that margin. Signs are counted likewise. A percentage is null where the mean size is within the margin. Agreement between methods doesn't show that they're right.", "quantities": [{"quantity": "adsorption energy, in eV", "methods_and_checks": ["Plane-wave PAW DFT, with one adsorbate in a periodic slab's cell. A learned potential proposed the poses, r²SCAN+rVV10 relaxed the best, and the other functionals took its lowest structure, which they relaxed again on metals and left as it was elsewhere, so another form may be lower in them. Each value is for the lowest structure found in which the adsorbate stays whole, counted from the clean slab and the free adsorbate, and is negative for binding. A member that reacted in every start, or in effect in its lowest structure, is missing. Reactions weren't searched for and no barrier was calculated, so a member with no remark on a lower product may be only metastable too. Members can also differ in their cell, as each one's coverage shows, and unlike surfaces in their slab's thickness and in how fully they're ended."], "members": [{"member": "SiH4", "note": "0.7 per nm²; no bond to the surface; counted from a metastable form of the clean slab; its class is unchecked against measurements", "r²SCAN+rVV10": -0.28, "rev-vdW-DF2": -0.23, "RPBE-D3": -0.26, "HSE06-D3": -0.33, "ωB97M-V": -0.32}, {"member": "SiF4", "note": "0.7 per nm²; no bond to the surface; counted from a metastable form of the clean slab; its class is unchecked against measurements", "r²SCAN+rVV10": -0.4, "rev-vdW-DF2": -0.26, "RPBE-D3": -0.28, "HSE06-D3": -0.34, "ωB97M-V": -0.38}, {"member": "SiCl4", "note": "0.7 per nm²; no bond to the surface; counted from a metastable form of the clean slab; its class is unchecked against measurements", "r²SCAN+rVV10": -0.41, "rev-vdW-DF2": -0.34, "RPBE-D3": -0.37, "HSE06-D3": -0.48, "ωB97M-V": -0.45}, {"member": "SiMe4", "note": "0.7 per nm²; no bond to the surface; counted from a metastable form of the clean slab; its class is unchecked against measurements", "r²SCAN+rVV10": -0.38, "rev-vdW-DF2": -0.31, "RPBE-D3": -0.38, "HSE06-D3": -0.43, "ωB97M-V": -0.42}, {"member": "Si(OEt)4", "note": "0.7 per nm²; hydrogen-bonded; counted from a metastable form of the clean slab; its class is unchecked against measurements", "r²SCAN+rVV10": -1.17, "rev-vdW-DF2": -1.01, "RPBE-D3": -0.95, "HSE06-D3": -1.16, "ωB97M-V": -1.26}], "agreement": {"margin": 0.05, "all methods": {"on_each_member's_sign": {"agree": 5, "disagree": 0}, "on_each_pair's_order": {"agree": 6, "disagree": 0, "too_close_to_tell": 4}}, "rev-vdW-DF2 against r²SCAN+rVV10": {"on_each_member's_sign": {"agree": 5, "disagree": 0}, "on_each_pair's_order": {"agree": 6, "disagree": 0, "too_close_to_tell": 4}, "mean_difference": 0.098, "mean_absolute_difference_as_percent_of_the_mean_size": 18.6, "mean_absolute_difference_in_changes_between_members_as_percent_of_their_mean_size": 16.0}, "RPBE-D3 against r²SCAN+rVV10": {"on_each_member's_sign": {"agree": 5, "disagree": 0}, "on_each_pair's_order": {"agree": 6, "disagree": 0, "too_close_to_tell": 4}, "mean_difference": 0.08, "mean_absolute_difference_as_percent_of_the_mean_size": 15.2, "mean_absolute_difference_in_changes_between_members_as_percent_of_their_mean_size": 29.8}, "HSE06-D3 against r²SCAN+rVV10": {"on_each_member's_sign": {"agree": 5, "disagree": 0}, "on_each_pair's_order": {"agree": 6, "disagree": 0, "too_close_to_tell": 4}, "mean_difference": -0.02, "mean_absolute_difference_as_percent_of_the_mean_size": 9.1, "mean_absolute_difference_in_changes_between_members_as_percent_of_their_mean_size": 17.7}, "ωB97M-V against r²SCAN+rVV10": {"on_each_member's_sign": {"agree": 5, "disagree": 0}, "on_each_pair's_order": {"agree": 7, "disagree": 0, "too_close_to_tell": 3}, "mean_difference": -0.038, "mean_absolute_difference_as_percent_of_the_mean_size": 8.7, "mean_absolute_difference_in_changes_between_members_as_percent_of_their_mean_size": 12.2}}}]}